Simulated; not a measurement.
{"reaction": "SiH2(CH3)2 + SiH2 → CH3SiH(CH3)SiH3", "what": "Insertion in the gas: SiH2 inserts into the Si–H bond.", "about": "One reaction of two uncharged molecules in the gas. The first is a precursor for atomic layer or chemical vapour deposition, a fragment of one or the product of its earlier exchanges, and the other a co-reactant, etchant, by-product or radical that it may meet. Such reactions run where doses overlap, and are only analogues of those on a surface. The reaction was listed by rule, so the same pair may react faster in another way, and its molecules may never have been made. Each is taken as a monomer, though some, such as BH3 and many of Al's, dimerise. Formulas show which atoms are joined, and no multiple bonds.", "method": {"program": "PySCF 2.15.1, in Gaussian basis sets with density fitting. Elements beyond Kr have scalar-relativistic core potentials, and lighter ones no relativity.", "search": "The learned potential OrbMol-v2 searched each molecule's shapes, conformers and spins. It sought the path from random guesses with the bonds half made, and by drawing the free molecules together, and followed each saddle down on both sides. Isomers of one complex are taken to interconvert freely.", "structures": "The lowest few forms of each molecule and the lowest path's saddles were relaxed in ωB97X-D3(BJ), in def2-TZVP with def2-SVP on C and H. So were that path's intermediates, and the reactants' complex and the deepest one where the potential binds them by over 34 kJ/mol, in one whole spin. That functional also gave the harmonic vibrations (by finite differences), the dipoles, the Mayer bond orders and the Hirshfeld charges, whose free atoms are spherical, spin-restricted Hartree–Fock ones.", "energies": "Single points on those structures in def2-TZVPD, with no counterpoise correction. ωB97M-V is the main method, and each molecule has the spin that is lowest in it. Open shells are unrestricted, and so is a singlet saddle, pair's complex or molecule with a partly filled d shell, where ωB97X-D3(BJ) finds that lower. Those states were tested for stability only in that functional, from which the others start. The d⁰ molecules of Cr, Ru and Os were tested too, unless a doubt says otherwise, but are taken as open shells only where all four functionals prefer that by 8 kJ/mol or more, since exact exchange favours it. Other singlet molecules are restricted and untested. r²SCAN has no exact exchange, and usually puts barriers too low. Spin–orbit coupling is left out, but for the levels of free O, OH and halogen atoms, which are from separate first-order PBE0 runs in our DFT code.", "CCSD(T)": "On restricted Hartree–Fock orbitals with a frozen core, in def2-TZVPP, plus MP2's change on going to def2-QZVPP. It isn't extrapolated to a complete basis. Transition metals' outer s and p shells, and the d shells of Ga to Br and In to I, are correlated in these valence bases with no counterpoise correction, which overbinds their saddles and complexes (by up to 26 kJ/mol, or 39%, in a few tests in MP2).", "thermal_terms": "Ideal gases at 1 bar, of rigid rotors with unscaled harmonic vibrations, each in one conformer. The entropy of modes under about 100 cm⁻¹ is damped by Grimme's formula. All the methods share these terms.", "rates": "Transition-state theory from the free reactants over each saddle, with Eckart's tunnelling. That is in series with their meeting, as hard spheres 5 Å across, and with the products' parting, by detailed balance with such a meeting (or for a single product, with its falling apart at kT/h). They're forward rates, in the limit of high pressure, with any complex in a steady state. An error of 10 kJ/mol changes one eightfold at 300 °C. The shared entropies' error can be tenfold too, and isn't in the spread."}, "known_errors": ["Against measurements on small molecules, ωB97M-V missed three of our five marks. Its reaction enthalpies are off by 7 kJ/mol on average (8%) in 27 cases with no transition metal, which passed, and by 20 (24%) in 14 with one, which missed. Its 16 rates of abstraction are off threefold on average, which passed. Its 12 other rates are off twentyfold, and their changes between like cases by 106%, which missed. The worst are its only two of transition metals: Ti(NMe2)4 with NH3 is ten million times too slow, for no known reason, and Fe(CO)4 with H2, which changes spin, 20,000 times too fast. Its 20 activation energies are off by 7 kJ/mol (42%), which missed. In that order CCSD(T), which lacks that Ti case, is off by 6%, 16%, elevenfold, eightfold and 21%. Four more cases have no calculated rate. Nearly all the rates are of silanes and germanes, and none is of Mo, W, Ru, Rh or Ir, nor of an exchange between centres, a silylation, an addition to an oxo or a transfer of O.", "In 47 random cases with a rate, most of them small, a separate search from other random starts gave one over ten times higher in 1 (2%), by 300,000 times, and over ten times lower in 2.", "DFT refines only the potential's lowest saddle for a stage, unless that fails. "], "molecules": {"SiH2(CH3)2": {"spin": "singlet", "reacting_bonds": ["Si–H 1.49 Å, order 0.95"], "charges_e": ["Si +0.34"], "dipole_D": 0.83, "symmetry_number": 2}, "SiH2": {"spin": "singlet", "dipole_D": 0.27, "symmetry_number": 2}, "CH3SiH(CH3)SiH3": {"spin": "singlet", "reacting_bonds": ["Si–Si 2.33 Å, order 0.94", "Si–H 1.49 Å, order 0.95"], "charges_e": ["Si +0.26", "Si +0.18"], "dipole_D": 1.17, "symmetry_number": 1}}, "the_parted_bond_in_the_product": "Si–H 3.19 Å, order 0.00", "reaction_enthalpy_at_298_K_kJ_mol": {"ωB97M-V": -215.3, "PW6B95-D3(BJ)": -229.8, "PBE0-D3(BJ)": -244.9, "r²SCAN-D4": -247.9, "CCSD(T)": -220.7, "range": "32.6 kJ/mol, 14% of their mean size", "signs": "agree"}, "of_which_zero_point_kJ_mol": 14.0, "reaction_entropy_at_298_K_J_mol_K": -141.4, "ωB97M-V_reaction_free_energy_at_1_bar_kJ_mol": {"100 °C": -162.3, "200 °C": -147.9, "300 °C": -133.6, "400 °C": -119.4}, "paths": [{"whole_spin": "singlet", "tries": 192, "path": "The lowest found. A lower one may exist.", "stages": [{"no_barrier": "On the potential the free reactants can fall together into an intermediate with both the old and the new bonds with no barrier. ωB97X-D3(BJ) single points at 22 places on that approach, from +1 to -83 kJ/mol over those molecules in their lowest spins, show none over 4 kJ/mol, though one between two of them wouldn't show, and that functional and basis tend to bind more than ωB97M-V does."}, {"saddle_between": "an intermediate with both the old and the new bonds and the product, by descents in DFT", "imaginary_mode_cm-1": "132i", "enthalpy_over_the_free_reactants_at_298_K_kJ_mol": {"ωB97M-V": -60.1, "PW6B95-D3(BJ)": -75.5, "PBE0-D3(BJ)": -87.8, "r²SCAN-D4": -92.1, "CCSD(T)": -55.9, "range": "36.2 kJ/mol, 49% of their mean size", "signs": "agree"}, "of_which_zero_point_kJ_mol": 8.7, "entropy_at_298_K_J_mol_K": -150.3, "parting": ["Si–H 1.65 Å, order 0.48"], "forming": ["Si–Si 2.49 Å, order 0.59", "Si–H 1.68 Å, order 0.47"], "charge_on_the_first_reactants_atoms_e": 0.14, "structure_Å": "C 0.00 0.00 0.00; H -1.09 0.01 -0.13; H 0.27 -0.79 0.72; H 0.31 0.97 0.42; Si 0.86 -0.31 -1.62; H 2.29 -0.63 -1.32; H 1.45 1.02 -2.41; C 0.20 -1.68 -2.69; H 0.49 -2.66 -2.27; H 0.62 -1.61 -3.71; H -0.90 -1.63 -2.77; Si -0.04 1.63 -2.90; H 0.48 2.90 -2.28; H 0.63 1.66 -4.25"}], "lowest_complexes_found": [{"what": "an intermediate with both the old and the new bonds", "enthalpy_over_the_free_reactants_at_298_K_kJ_mol": {"ωB97M-V": -68.0, "PW6B95-D3(BJ)": -85.8, "PBE0-D3(BJ)": -95.4, "r²SCAN-D4": -100.6, "range": "32.6 kJ/mol, 37% of their mean size", "signs": "agree"}, "entropy_at_298_K_J_mol_K": -146.1, "parting": ["Si–H 2.04 Å, order 0.19"], "forming": ["Si–Si 2.47 Å, order 0.63", "Si–H 1.54 Å, order 0.75"], "other_bonds_between_the_two": ["Si–H 2.03 Å, order 0.20", "Si–H 2.04 Å, order 0.20"], "charge_on_the_first_reactants_atoms_e": 0.04}]}], "rates": {"°C": [100, 200, 300, 400], "log10_rate_constant_cm3_per_molecule_and_s": {"ωB97M-V": [-9.3, -9.3, -9.3, -9.5], "PW6B95-D3(BJ)": [-9.3, -9.3, -9.2, -9.2], "PBE0-D3(BJ)": [-9.3, -9.3, -9.2, -9.2], "r²SCAN-D4": [-9.3, -9.3, -9.2, -9.2], "CCSD(T)": [-9.3, -9.3, -9.4, -9.7], "range": [0.0, 0.0, 0.2, 0.5]}, "ωB97M-V_log10_chance_per_collision": [0.0, 0.0, -0.1, -0.3], "ωB97M-V_limited_at_300_°C_by": "the reactants' meeting, so this is only a ceiling, and the need to line up can make the real rate far lower", "ωB97M-V_tunnelling_factor_at_the_highest_saddle": [1.0, 1.0, 1.0, 1.0]}, "doubts": ["A single product has to lose its energy in collisions, so at a reactor's low pressure the rate can be far lower, or the product may fall apart in another way.", "Some of these results are doubtful; see the notes after them."], "notes_on_the_results": {"doubts": ["DFT didn't confirm the potential's lowest saddle for a stage of the singlet path, so the one given is from its next, which was up to 39 kJ/mol higher.", "Its highest saddle lies below the free reactants in electronic energy, where transition-state theory overstates the rate."]}, "run_times": ["search over shapes, conformers and spins, with the learned potential OrbMol-v2, 3 runs (3 to 14 atoms): 13 to 23 s each on 4 vCPUs (AMD EPYC, Intel Xeon).", "ωB97X-D3(BJ) relaxations and vibrations, and single points in four functionals, in PySCF, 2 runs (3 to 11 atoms): 13 to 129 s each on 4 vCPUs (AMD EPYC).", "ωB97X-D3(BJ) relaxations and vibrations, and single points in four functionals, in PySCF (14 atoms): 193 s on 8 vCPUs (AMD EPYC).", "search for a reaction's path, with the learned potential OrbMol-v2, 2 runs (14 atoms): 213 to 362 s each on 16 vCPUs (AMD EPYC).", "ωB97X-D3(BJ) single points along a path, in PySCF (14 atoms): 178 s on 8 vCPUs (AMD EPYC).", "ωB97X-D3(BJ) saddle search and vibrations, and single points in four functionals, in PySCF (14 atoms): 871 s on 8 vCPUs (AMD EPYC).", "ωB97X-D3(BJ) relaxation of a complex, its vibrations, and single points in four functionals, in PySCF, 2 runs (14 atoms): 268 to 379 s each on 8 vCPUs (AMD EPYC).", "CCSD(T) in a triple-zeta basis, and MP2 in that and a quadruple-zeta one, in PySCF, 3 runs (11 to 14 atoms): 155 to 532 s each on 8 vCPUs (AMD EPYC, Intel Xeon).", "CCSD(T) in a triple-zeta basis, and MP2 in that and a quadruple-zeta one, in PySCF (3 atoms): 7 s on 4 vCPUs (AMD EPYC)."]}